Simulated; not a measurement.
{"material": "P4₂/mnm MgF₂(100) on C2/m Al₂O₃(100)", "family": "junctions of semiconductors and insulators", "design": {"substrate": "Al2O3 C2/m", "film": "MgF2", "fit": 1}, "method": "One abrupt interface between two stoichiometric slabs in vacuum, at 0 K, with the film strained to the substrate. Indices are on the axes of each space group's standard setting. Each crystal was relaxed beforehand in r²SCAN+rVV10 in VASP. The learned potential PET-MAD ranked its faces and endings, and with D3 chose the arrangement, and but for magnetic metals and some other magnets set the film's thinning and inner displacements and each slab's far face, which DFT holds as they are. r²SCAN+rVV10 in our DFT code (PAW, 480 eV, dipole correction) relaxed up to 6 Å on each side of the interface, and the same atoms of each slab alone, for up to three pairs of endings. The values are those of the pair with the highest work of separation less the cost of its two cuts, which is the potential's less what the bare slabs gain in DFT. Band edges are those of the unstrained bulk crystals in HSE06, plus any spin–orbit shift from r²SCAN in VASP, lined up by the atoms' potentials in each slab's middle, and followed to the interface along any field there.", "check_against_measurements": {"summary": "The valence offsets were compared with published measurements on 103 pairs, whatever face was measured, and the conduction offsets on 40, many of them derived from measured gaps. They were 0.91 and 0.93 eV off (root mean square). Half of the valence offsets were within 0.38 eV, but 19 missed by over 1 eV, and the worst by 3.9 eV. Sorted afterwards, those with a face that is said to be made neutral by a partly filled plane, or with a warning of a field, did no better than predicting no change, and those with a gap of over 6 eV were about 1.2 eV off. The work and the dipole are unchecked. About a fifth of the library was added after this comparison: most of its magnets, ordered alloys and semimetals, every crystal of over 24 atoms, and those with Pr, Nd or a noble gas.", "properties": {"valence offset": {"bar": "missed, with a mean error in a change of 0.92 eV, against a bar of 0.35 and 1.76 for predicting no change", "least_change_taken_as_resolved": "0.95 eV"}, "conduction offset": {"bar": "missed, with a mean error in a change of 0.70 eV, against a bar of 0.35 and 1.42 for predicting no change", "least_change_taken_as_resolved": "0.95 eV"}}}, "known_limit": "Our DFT code often warns that a k-mesh, which is shifted off Γ, lacks the crystal's symmetry. For 107 bulk crystals with that warning, the HSE06 gaps were within 0.1 eV of VASP's. Its effect on the slabs is untested.", "warnings": ["Nothing tests how far the two crystals would react in time, or whether this interface could be grown. Other faces, endings or oxygen contents can give very different values."], "substrate": {"formula": "Al2O3", "space_group": "C2/m", "lattice_lengths_A": [11.754, 2.903, 5.61], "face": "(100)", "cells_in_the_ending": 1, "outer_planes_before_relaxing": "AlO₂, Al at 0.9 Å, O₂ at 2.0 Å", "on_the_relaxed_bare_face": "each element's outermost atom lies at a depth of 0.0 Å for O and 0.3 Å for Al", "hse06_gap_eV": 6.64, "r2scan_rvv10_gap_without_spin_orbit_coupling_eV": 5.57, "spin_orbit_coupling_included": false, "bare_ionisation_energy_eV": 7.94, "bare_electron_affinity_eV": 1.3}, "film": {"formula": "MgF2", "space_group": "P4_2/mnm", "lattice_lengths_A": [4.586, 4.586, 3.027], "face": "(100)", "cells_in_the_ending": 1, "outer_planes_before_relaxing": "F, Mg at 0.9 Å, F at 1.8 Å, F at 2.3 Å", "on_the_relaxed_bare_face": "each element's outermost atom lies at a depth of 0.0 Å for F and 1.0 Å for Mg", "note": "The lattice lengths are the unstrained crystal's, and the bare levels the strained film's.", "hse06_gap_eV": 9.63, "r2scan_rvv10_gap_without_spin_orbit_coupling_eV": 8.14, "spin_orbit_coupling_included": false, "bare_ionisation_energy_eV": 11.76, "bare_electron_affinity_eV": 2.12}, "fit": "5 cells of MgF₂(100) on 4 of Al₂O₃(100), with [001] along [010], in 65.1 Å² and 280 atoms; the film is strained by −2.1% and −4.1% in the plane and +3.4% along its normal", "values": {"valence_offset_eV": -2.79, "conduction_offset_eV": 0.2, "work_of_separation_J_per_m2": 0.81, "shortest_distance_across_A": 1.86, "interface_dipole_eV": 1.03, "alignment": "straddling (type I), with the lower conduction edge in Al₂O₃ and the higher valence edge in Al₂O₃"}, "standard_errors": {}, "definitions": {"valence_offset_eV": "The film's valence edge less the substrate's.", "conduction_offset_eV": "The film's conduction edge less the substrate's.", "work_of_separation_J_per_m2": "The energy to part the interface into two relaxed slabs, with the film still strained.", "shortest_distance_across_A": "The shortest distance between an atom of the substrate and one of the film.", "interface_dipole_eV": "How far joining raises the film's levels against the substrate's, from where a common vacuum level puts them."}, "search": ["the learned potential PET-MAD, with D3's dispersion, relaxed 32 placings, and has a work of separation of 0.81 J/m² for this one", "Al₂O₃ ends, before relaxing and in one cell of its face, in AlO₂, Al at 0.9 Å, O₂ at 2.0 Å", "MgF₂ ends, before relaxing and in one cell of its face, in F, Mg at 0.9 Å, F at 1.8 Å, F at 2.3 Å"], "other_endings": [], "bonding": "shortest distance across 1.86 Å (F–Al, the film's atom first); contacts within 1.17 times their covalent radii and 0.7 Å of both atoms' shortest: F–Al 4.6 per nm² at 1.86–1.91 Å, Mg–O 4.6 per nm² at 2.14–2.18 Å", "structure": {"cell_A": [[2.903, 0.0, 0.0], [0.0, 22.439, 0.0], [0.0, 0.0, 56.0]], "symbols": "O O Al Al O O Al Al O O O O Al Al O O Al Al O O O O Al Al O O Al Al O O O O Al Al O O Al Al O O O O Al Al O O Al Al O O O O Al Al O O Al Al O O O O Al Al O O Al Al O O O O Al Al O O Al Al O O O O Al Al O O Al Al O O O O Al Al O O Al Al O O O O Al Al O O Al Al O O O O Al Al O O Al Al O O O O Al Al O O Al Al O O O O Al Al O O Al Al O O O O Al Al O O Al Al O O O O Al Al O O Al Al O O F Mg F F Mg F F Mg F F Mg F F Mg F F Mg F F Mg F F Mg F F Mg F F Mg F F Mg F F Mg F F Mg F F Mg F F Mg F F Mg F F Mg F F Mg F F Mg F F Mg F F Mg F F Mg F F Mg F F Mg F F Mg F F Mg F F Mg F F Mg F F Mg F F Mg F F Mg F F Mg F F Mg F F Mg F F Mg F F Mg F F Mg F F Mg F F Mg F F Mg F", "substrate_atoms": 160, "positions_from_the_learned_potential_A": [[1.45, 1.14, 7.51], [1.45, 4.31, 7.54], [0.0, 5.53, 7.77], [1.45, 2.72, 8.35], [0.0, 2.7, 9.37], [0.0, 5.56, 9.59], [1.45, 5.52, 10.56], [0.0, 2.8, 11.25], [1.45, 3.97, 11.34], [1.45, 1.45, 11.45], [0.0, 2.64, 13.19], [2.9, 0.11, 13.32], [1.45, 1.28, 13.36], [0.0, 4.16, 14.13], [1.45, 4.11, 15.11], [1.45, 1.41, 15.22], [0.0, 1.36, 16.2], [1.45, 4.23, 16.97], [0.0, 5.41, 17.01], [2.9, 2.88, 17.14], [1.45, 4.06, 18.9], [1.45, 1.53, 19.02], [0.0, 2.71, 19.07], [1.45, 5.59, 19.83], [0.0, 5.54, 20.82], [0.0, 2.83, 20.92], [1.45, 2.78, 21.91], [0.0, 0.05, 22.67], [1.45, 1.23, 22.72], [1.45, 4.31, 22.84], [0.0, 5.48, 24.61], [0.0, 2.99, 24.72], [1.45, 4.16, 24.82], [0.0, 1.42, 25.47], [1.45, 1.42, 26.43], [1.45, 4.23, 26.77], [0.0, 4.29, 27.79], [1.45, 1.36, 28.23], [0.0, 2.63, 28.63], [0.0, 0.23, 28.42], [1.45, 6.75, 7.51], [1.45, 9.92, 7.54], [0.0, 11.14, 7.77], [1.45, 8.33, 8.35], [0.0, 8.31, 9.37], [0.0, 11.17, 9.59], [1.45, 11.13, 10.56], [0.0, 8.41, 11.25], [1.45, 9.57, 11.34], [1.45, 7.06, 11.45], [0.0, 8.25, 13.19], [2.9, 5.72, 13.32], [1.45, 6.89, 13.36], [0.0, 9.77, 14.13], [1.45, 9.72, 15.11], [1.45, 7.02, 15.22], [0.0, 6.97, 16.2], [1.45, 9.84, 16.97], [0.0, 11.02, 17.01], [2.9, 8.49, 17.14], [1.45, 9.67, 18.9], [1.45, 7.14, 19.02], [0.0, 8.32, 19.07], [1.45, 11.2, 19.83], [0.0, 11.15, 20.82], [0.0, 8.44, 20.92], [1.45, 8.39, 21.91], [0.0, 5.66, 22.67], [1.45, 6.84, 22.72], [1.45, 9.92, 22.84], [0.0, 11.12, 24.57], [0.0, 8.59, 24.7], [1.45, 9.76, 24.74], [0.0, 7.03, 25.49], [1.45, 6.96, 26.44], [1.45, 9.98, 26.57], [0.0, 9.91, 27.54], [1.45, 7.15, 28.26], [0.0, 8.34, 28.24], [0.0, 5.89, 28.59], [1.45, 12.36, 7.51], [1.45, 15.53, 7.54], [0.0, 16.75, 7.77], [1.45, 13.94, 8.35], [0.0, 13.92, 9.37], [0.0, 16.78, 9.59], [1.45, 16.74, 10.56], [0.0, 14.02, 11.25], [1.45, 15.18, 11.34], [1.45, 12.67, 11.45], [0.0, 13.86, 13.19], [2.9, 11.33, 13.32], [1.45, 12.5, 13.36], [0.0, 15.38, 14.13], [1.45, 15.33, 15.11], [1.45, 12.63, 15.22], [0.0, 12.58, 16.2], [1.45, 15.45, 16.97], [0.0, 16.63, 17.01], [2.9, 14.1, 17.14], [1.45, 15.28, 18.9], [1.45, 12.75, 19.02], [0.0, 13.93, 19.07], [1.45, 16.81, 19.83], [0.0, 16.76, 20.82], [0.0, 14.05, 20.92], [1.45, 14.0, 21.91], [0.0, 11.27, 22.67], [1.45, 12.45, 22.72], [1.45, 15.53, 22.84], [0.0, 16.71, 24.59], [0.0, 14.18, 24.68], [1.45, 15.35, 24.73], [0.0, 12.63, 25.49], [1.45, 12.6, 26.48], [1.45, 15.45, 26.56], [0.0, 15.38, 27.52], [1.45, 12.69, 28.33], [0.0, 13.87, 28.38], [0.0, 11.35, 28.61], [1.45, 17.97, 7.51], [1.45, 21.14, 7.54], [0.0, 22.36, 7.77], [1.45, 19.55, 8.35], [0.0, 19.53, 9.37], [0.0, 22.39, 9.59], [1.45, 22.35, 10.56], [0.0, 19.63, 11.25], [1.45, 20.79, 11.34], [1.45, 18.28, 11.45], [0.0, 19.46, 13.19], [2.9, 16.93, 13.32], [1.45, 18.11, 13.36], [0.0, 20.99, 14.13], [1.45, 20.94, 15.11], [1.45, 18.24, 15.22], [0.0, 18.19, 16.2], [1.45, 21.06, 16.97], [0.0, 22.24, 17.01], [2.9, 19.71, 17.14], [1.45, 20.89, 18.9], [1.45, 18.36, 19.02], [0.0, 19.54, 19.07], [1.45, 22.42, 19.83], [0.0, 22.37, 20.82], [0.0, 19.66, 20.92], [1.45, 19.61, 21.91], [0.0, 16.88, 22.67], [1.45, 18.06, 22.72], [1.45, 21.14, 22.84], [0.0, 22.3, 24.62], [0.0, 19.77, 24.77], [1.45, 20.95, 24.84], [0.0, 18.22, 25.57], [1.45, 18.14, 26.57], [1.45, 21.0, 26.75], [0.0, 20.99, 27.78], [1.45, 18.14, 28.43], [0.0, 19.34, 28.59], [0.0, 16.79, 28.58], [0.0, 14.53, 48.49], [1.45, 13.86, 47.5], [0.0, 12.76, 46.69], [1.45, 15.06, 45.96], [0.0, 16.06, 45.11], [1.45, 12.56, 44.24], [0.0, 14.79, 43.6], [1.45, 13.82, 42.73], [0.0, 12.87, 41.84], [1.45, 15.12, 41.25], [0.0, 16.07, 40.36], [1.45, 12.53, 39.46], [0.0, 14.77, 38.88], [1.45, 13.82, 37.98], [0.0, 12.87, 37.09], [1.45, 15.12, 36.51], [0.0, 16.07, 35.61], [1.45, 12.57, 34.71], [0.0, 14.86, 33.99], [1.45, 13.87, 33.12], [0.0, 12.84, 32.34], [1.46, 15.28, 31.33], [0.0, 16.45, 30.71], [1.46, 12.71, 30.2], [0.0, 10.04, 48.49], [1.45, 9.38, 47.5], [0.0, 8.27, 46.69], [1.45, 10.57, 45.96], [0.0, 11.57, 45.11], [1.45, 8.07, 44.24], [0.0, 10.31, 43.6], [1.45, 9.34, 42.73], [0.0, 8.38, 41.84], [1.45, 10.63, 41.25], [0.0, 11.58, 40.36], [1.45, 8.04, 39.46], [0.0, 10.29, 38.88], [1.45, 9.34, 37.98], [0.0, 8.38, 37.09], [1.45, 10.63, 36.51], [0.0, 11.58, 35.61], [1.45, 8.06, 34.71], [0.0, 10.32, 34.03], [1.45, 9.3, 33.18], [0.0, 8.31, 32.33], [1.46, 10.48, 31.51], [0.0, 11.56, 30.77], [1.45, 7.56, 30.1], [0.0, 5.55, 48.49], [1.45, 4.89, 47.5], [0.0, 3.78, 46.69], [1.45, 6.09, 45.96], [0.0, 7.09, 45.11], [1.45, 3.58, 44.24], [0.0, 5.82, 43.6], [1.45, 4.85, 42.73], [0.0, 3.9, 41.84], [1.45, 6.14, 41.25], [0.0, 7.09, 40.36], [1.45, 3.55, 39.46], [0.0, 5.8, 38.88], [1.45, 4.85, 37.98], [0.0, 3.9, 37.09], [1.45, 6.14, 36.51], [0.0, 7.09, 35.61], [1.45, 3.56, 34.84], [0.0, 5.76, 34.21], [1.45, 4.75, 33.39], [0.0, 3.77, 32.55], [1.45, 6.02, 31.99], [0.0, 6.78, 31.02], [1.45, 4.13, 30.28], [0.0, 1.07, 48.49], [1.45, 0.4, 47.5], [0.0, 21.73, 46.69], [1.45, 1.6, 45.96], [0.0, 2.6, 45.11], [1.45, 21.53, 44.24], [0.0, 1.33, 43.6], [1.45, 0.36, 42.73], [0.0, 21.85, 41.84], [1.45, 1.65, 41.25], [0.0, 2.6, 40.36], [1.45, 21.5, 39.46], [0.0, 1.31, 38.88], [1.45, 0.36, 37.98], [0.0, 21.85, 37.09], [1.45, 1.65, 36.51], [0.0, 2.6, 35.61], [1.45, 21.54, 34.66], [0.0, 1.4, 34.0], [1.45, 0.44, 33.1], [0.0, 21.94, 32.21], [1.45, 1.71, 31.32], [0.0, 2.96, 30.75], [1.45, 21.11, 29.85], [0.0, 19.02, 48.49], [1.45, 18.35, 47.5], [0.0, 17.24, 46.69], [1.45, 19.55, 45.96], [0.0, 20.55, 45.11], [1.45, 17.04, 44.24], [0.0, 19.28, 43.6], [1.45, 18.31, 42.73], [0.0, 17.36, 41.84], [1.45, 19.61, 41.25], [0.0, 20.56, 40.36], [1.45, 17.02, 39.46], [0.0, 19.26, 38.88], [1.45, 18.31, 37.98], [0.0, 17.36, 37.09], [1.45, 19.61, 36.51], [0.0, 20.56, 35.61], [1.45, 17.02, 34.77], [0.0, 19.25, 34.19], [1.45, 18.31, 33.32], [0.0, 17.34, 32.46], [1.45, 19.67, 31.93], [0.0, 20.47, 30.9], [1.46, 17.79, 30.31]], "relaxed_positions_A": [[1.45, 1.14, 7.51], [1.45, 4.31, 7.54], [0.0, 5.53, 7.77], [1.45, 2.72, 8.35], [0.0, 2.7, 9.37], [0.0, 5.56, 9.59], [1.45, 5.52, 10.56], [0.0, 2.8, 11.25], [1.45, 3.97, 11.34], [1.45, 1.45, 11.45], [0.0, 2.64, 13.19], [2.9, 0.11, 13.32], [1.45, 1.28, 13.36], [0.0, 4.16, 14.13], [1.45, 4.11, 15.11], [1.45, 1.41, 15.22], [0.0, 1.36, 16.2], [1.45, 4.23, 16.97], [0.0, 5.41, 17.01], [2.9, 2.88, 17.14], [1.45, 4.06, 18.9], [1.45, 1.53, 19.02], [0.0, 2.71, 19.07], [1.45, 5.59, 19.83], [0.0, 5.54, 20.82], [0.0, 2.83, 20.92], [1.45, 2.78, 21.91], [0.0, 0.05, 22.67], [1.45, 1.23, 22.72], [1.45, 4.31, 22.84], [0.0, 5.48, 24.61], [0.0, 3.0, 24.74], [1.45, 4.16, 24.83], [0.0, 1.42, 25.47], [1.45, 1.42, 26.44], [1.45, 4.23, 26.77], [0.0, 4.29, 27.8], [1.45, 1.36, 28.23], [0.0, 2.63, 28.63], [0.0, 0.23, 28.42], [1.45, 6.75, 7.51], [1.45, 9.92, 7.54], [0.0, 11.14, 7.77], [1.45, 8.33, 8.35], [0.0, 8.31, 9.37], [0.0, 11.17, 9.59], [1.45, 11.13, 10.56], [0.0, 8.41, 11.25], [1.45, 9.57, 11.34], [1.45, 7.06, 11.45], [0.0, 8.25, 13.19], [2.9, 5.72, 13.32], [1.45, 6.89, 13.36], [0.0, 9.77, 14.13], [1.45, 9.72, 15.11], [1.45, 7.02, 15.22], [0.0, 6.97, 16.2], [1.45, 9.84, 16.97], [0.0, 11.02, 17.01], [2.9, 8.49, 17.14], [1.45, 9.67, 18.9], [1.45, 7.14, 19.02], [0.0, 8.32, 19.07], [1.45, 11.2, 19.83], [0.0, 11.15, 20.82], [0.0, 8.44, 20.92], [1.45, 8.39, 21.91], [0.0, 5.66, 22.67], [1.45, 6.84, 22.72], [1.45, 9.92, 22.84], [0.0, 11.12, 24.57], [0.0, 8.59, 24.71], [1.45, 9.76, 24.75], [0.0, 7.04, 25.5], [1.45, 6.95, 26.44], [1.45, 9.98, 26.57], [0.0, 9.91, 27.55], [1.45, 7.16, 28.27], [0.0, 8.34, 28.23], [0.0, 5.89, 28.61], [1.45, 12.36, 7.51], [1.45, 15.53, 7.54], [0.0, 16.75, 7.77], [1.45, 13.94, 8.35], [0.0, 13.92, 9.37], [0.0, 16.78, 9.59], [1.45, 16.74, 10.56], [0.0, 14.02, 11.25], [1.45, 15.18, 11.34], [1.45, 12.67, 11.45], [0.0, 13.86, 13.19], [2.9, 11.33, 13.32], [1.45, 12.5, 13.36], [0.0, 15.38, 14.13], [1.45, 15.33, 15.11], [1.45, 12.63, 15.22], [0.0, 12.58, 16.2], [1.45, 15.45, 16.97], [0.0, 16.63, 17.01], [2.9, 14.1, 17.14], [1.45, 15.28, 18.9], [1.45, 12.75, 19.02], [0.0, 13.93, 19.07], [1.45, 16.81, 19.83], [0.0, 16.76, 20.82], [0.0, 14.05, 20.92], [1.45, 14.0, 21.91], [0.0, 11.27, 22.67], [1.45, 12.45, 22.72], [1.45, 15.53, 22.84], [0.0, 16.71, 24.6], [0.0, 14.18, 24.69], [1.45, 15.35, 24.73], [0.0, 12.63, 25.5], [1.45, 12.6, 26.49], [1.45, 15.46, 26.57], [0.0, 15.38, 27.53], [1.45, 12.7, 28.34], [0.0, 13.87, 28.39], [0.0, 11.35, 28.61], [1.45, 17.97, 7.51], [1.45, 21.14, 7.54], [0.0, 22.36, 7.77], [1.45, 19.55, 8.35], [0.0, 19.53, 9.37], [0.0, 22.39, 9.59], [1.45, 22.35, 10.56], [0.0, 19.63, 11.25], [1.45, 20.79, 11.34], [1.45, 18.28, 11.45], [0.0, 19.46, 13.19], [2.9, 16.93, 13.32], [1.45, 18.11, 13.36], [0.0, 20.99, 14.13], [1.45, 20.94, 15.11], [1.45, 18.24, 15.22], [0.0, 18.19, 16.2], [1.45, 21.06, 16.97], [0.0, 22.24, 17.01], [2.9, 19.71, 17.14], [1.45, 20.89, 18.9], [1.45, 18.36, 19.02], [0.0, 19.54, 19.07], [1.45, 22.42, 19.83], [0.0, 22.37, 20.82], [0.0, 19.66, 20.92], [1.45, 19.61, 21.91], [0.0, 16.88, 22.67], [1.45, 18.06, 22.72], [1.45, 21.14, 22.84], [0.0, 22.3, 24.63], [0.0, 19.77, 24.78], [1.45, 20.95, 24.84], [0.0, 18.22, 25.58], [1.45, 18.14, 26.57], [1.45, 21.0, 26.75], [0.0, 20.99, 27.78], [1.45, 18.14, 28.44], [0.0, 19.35, 28.6], [0.0, 16.79, 28.58], [0.0, 14.52, 48.5], [1.45, 13.86, 47.51], [0.0, 12.75, 46.7], [1.45, 15.05, 45.97], [0.0, 16.05, 45.12], [1.45, 12.55, 44.25], [0.0, 14.79, 43.61], [1.45, 13.82, 42.73], [0.0, 12.86, 41.84], [1.45, 15.11, 41.26], [0.0, 16.06, 40.36], [1.45, 12.52, 39.47], [0.0, 14.77, 38.88], [1.45, 13.82, 37.99], [0.0, 12.86, 37.1], [1.45, 15.11, 36.51], [0.0, 16.06, 35.62], [1.45, 12.57, 34.72], [0.0, 14.85, 34.0], [1.45, 13.87, 33.12], [0.0, 12.83, 32.35], [1.45, 15.28, 31.35], [0.0, 16.45, 30.71], [1.45, 12.71, 30.21], [0.0, 10.03, 48.5], [1.45, 9.37, 47.51], [0.0, 8.26, 46.7], [1.45, 10.57, 45.97], [0.0, 11.57, 45.12], [1.45, 8.06, 44.25], [0.0, 10.3, 43.61], [1.45, 9.33, 42.73], [0.0, 8.38, 41.84], [1.45, 10.62, 41.26], [0.0, 11.57, 40.36], [1.45, 8.03, 39.47], [0.0, 10.28, 38.88], [1.45, 9.33, 37.99], [0.0, 8.38, 37.1], [1.45, 10.62, 36.51], [0.0, 11.57, 35.62], [1.45, 8.05, 34.72], [0.0, 10.3, 34.04], [1.45, 9.28, 33.17], [0.0, 8.29, 32.32], [1.45, 10.49, 31.53], [0.0, 11.56, 30.78], [1.45, 7.56, 30.11], [0.0, 5.55, 48.5], [1.45, 4.88, 47.51], [0.0, 3.77, 46.7], [1.45, 6.08, 45.97], [0.0, 7.08, 45.12], [1.45, 3.57, 44.25], [0.0, 5.81, 43.61], [1.45, 4.84, 42.73], [0.0, 3.89, 41.84], [1.45, 6.13, 41.26], [0.0, 7.08, 40.36], [1.45, 3.55, 39.47], [0.0, 5.79, 38.88], [1.45, 4.84, 37.99], [0.0, 3.89, 37.1], [1.45, 6.13, 36.51], [0.0, 7.08, 35.62], [1.45, 3.55, 34.84], [0.0, 5.74, 34.23], [1.45, 4.75, 33.39], [0.0, 3.76, 32.55], [1.45, 6.03, 32.01], [0.0, 6.74, 31.0], [1.45, 4.14, 30.3], [0.0, 1.06, 48.5], [1.45, 0.39, 47.51], [0.0, 21.73, 46.7], [1.45, 1.59, 45.97], [0.0, 2.59, 45.12], [1.45, 21.52, 44.25], [0.0, 1.32, 43.61], [1.45, 0.35, 42.73], [0.0, 21.84, 41.84], [1.45, 1.65, 41.26], [0.0, 2.6, 40.36], [1.45, 21.5, 39.47], [0.0, 1.3, 38.88], [1.45, 0.35, 37.99], [0.0, 21.84, 37.1], [1.45, 1.65, 36.51], [0.0, 2.6, 35.62], [1.45, 21.53, 34.67], [0.0, 1.38, 34.01], [1.45, 0.44, 33.09], [0.0, 21.94, 32.21], [1.45, 1.71, 31.35], [0.0, 2.96, 30.74], [1.45, 21.12, 29.87], [0.0, 19.01, 48.5], [1.45, 18.34, 47.51], [0.0, 17.24, 46.7], [1.45, 19.54, 45.97], [0.0, 20.54, 45.12], [1.45, 17.04, 44.25], [0.0, 19.27, 43.61], [1.45, 18.3, 42.73], [0.0, 17.35, 41.84], [1.45, 19.6, 41.26], [0.0, 20.55, 40.36], [1.45, 17.01, 39.47], [0.0, 19.25, 38.88], [1.45, 18.3, 37.99], [0.0, 17.35, 37.1], [1.45, 19.6, 36.51], [0.0, 20.55, 35.62], [1.45, 17.02, 34.78], [0.0, 19.23, 34.21], [1.45, 18.31, 33.33], [0.0, 17.33, 32.47], [1.45, 19.67, 31.95], [0.0, 20.46, 30.9], [1.45, 17.79, 30.31]], "largest_force_eV_per_A": 0.061}, "run_times": ["structure search with the learned potential PET-MAD and D3 (280 atoms): 568 s on 16 vCPUs (AMD EPYC).", "r²SCAN+rVV10 potentials and edges of a bulk crystal in our DFT code, 2 runs (6 to 10 atoms): 3 to 5 s each on 16 vCPUs (AMD EPYC, Intel Xeon).", "HSE06 band edges of a bulk crystal in our DFT code, 2 runs (6 to 10 atoms): 5 to 27 s each on 16 vCPUs (Intel Xeon).", "r²SCAN+rVV10 relaxation of a slab in our DFT code, 3 runs (120 to 280 atoms): 132 to 763 s each on 16 vCPUs (AMD EPYC).", "r²SCAN+rVV10 single point of a slab in our DFT code, 3 runs (120 to 280 atoms): 40 to 440 s each on 16 vCPUs (AMD EPYC)."]}